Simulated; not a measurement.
{"property": "local vibrational modes of a defect", "host": "4H-SiC", "formula": "SiC", "defect": "P on a site of Si paired with an interstitial C", "symbol": "P_Si–C_i", "charge": "0", "space_group_of_the_host": "P6_3mc", "series": ["Local modes of an interstitial C paired with another defect, in 4H-SiC", "Local modes of P_Si–C_i in 4H-SiC, by charge", "Local modes of P_Si–C_i(0) across hosts"], "method": "Every value is calculated by DFT, and not measured, in the plane-wave PAW program VASP 6.6.1, and is in the meta-GGA r²SCAN unless it's under another method's name. The cell has 96 sites, on the lattice of r²SCAN in our DFT code, with one mean-value k-point, a cutoff of 500 eV and the PAW files C_GW_new, P_GW and Si. Each run began with a rough one in PBEsol. The form and spin that it starts from were the lowest at this charge in HSE06, in a search of many sites, shapes and spins in our DFT code, on an earlier build, in which this charge is stable for some Fermi levels. That leaves out states whose carrier spreads into the host's bands. Such a search misses a lower form in about 4% of cases. r²SCAN relaxed that start, and moved each light atom (C#1 and P#2) by ±0.02 Å along three axes. The other force constants began as the perfect supercell's in r²SCAN, with guessed springs for new bonds. Those that a local mode needs were then calculated, by further moves along it, until at least 95% of it lay along calculated moves. That analysis is by our own code. To compare methods, the screened hybrid HSE06 and the GGAs PBEsol and RPBE were each set to relax the defect in that cell, and to move it there along the highest of those modes, up to three (only the highest of a degenerate set), allowing for a small change in their shape. All keep that one lattice. Each method's own would change its values. There is no dispersion term, spin–orbit coupling, temperature or zero-point expansion of the lattice.", "lab_check": "For modes of heavier atoms, r²SCAN passed a check against 45 measured lines in semiconductors, with none in an oxide. It found no mode for one. Its harmonic values of the rest were 2.0% off on average and 9% at worst, and its changes between defects in one host were 8% off, with the right sign in 269 of the 270 that were over 3%. HSE06 was about 2% off, and PBEsol and RPBE 3 to 4% too low. Over both H and heavier atoms, 45 isotope shifts were 4.6% off. Most of the measured lines were read in abstracts, reviews and tables, and no mode in a gap of the host's bands was among them.", "known_error": "In 95 defects in oxides, nitrides and other crystals with wide gaps, a cell of about twice this size changed local modes by 0.5% on average and 2.6% at most, but for one that relaxed otherwise. A 2×2×2 k-mesh changed those of about 120 defects by 0.2% on average and 3% at most. Harder PAW files at 950 eV changed 115 defects' modes by 0.5% on average and 7% at most. Moving every atom changed three defects' by at most 0.2%. A mode near a band's edge can count as local in one cell and not in another, and one can be missed if it's weakly localised, above all in a gap, or if it lies mostly on a displaced neighbour. Under 1,000 cm⁻¹ HSE06's values, which come from its forces, are now and then rough. ", "definitions": "A local mode here lies outside the perfect crystal's phonon bands (over 1% above their top, or in a gap and 2.5% clear of them), and has at least 30% of its kinetic energy on the light atoms and their neighbours. The defect's other atoms may have modes of their own, which are given apart, and only where they were calculated and lie over 2% above the bands. The point group is that of the atoms within about 3 Å of the defect, to 0.05 Å. Modes that it makes degenerate are given as one, at their mean, since the cell's shape and its k-points can split them, and can lower the point group too. Wavenumbers are harmonic unless they're called anharmonic, and are for each element's commonest isotope. Whether a mode shows in infrared absorption or Raman scattering isn't calculated. A light atom's force constants and own wavenumbers are with every other atom held, along its three principal axes, and aren't lines of a spectrum. Its quartiles are those of the wavenumbers among which its kinetic energy along that axis is shared once all atoms move. Inside the host's bands these are rough, since they rest mostly on the perfect crystal's force constants, and are no sharp lines. A small v is a vacancy.", "structure_in_r²SCAN": {"shape": "One C lies between the sites, with 1 C at 1.40 Å, 1 P at 1.66 Å and 3 Si at 1.99 to 2.24 Å. One P lies 0.42 Å from a 4-fold site of Si, with 4 C at 1.66 to 1.83 Å. Those two atoms are 1.66 Å apart.", "point_group": "Cs", "atoms_Å": {"C#1": "0.000 0.000 0.000", "P#2": "-0.013 -1.662 -0.071", "C#3": "-0.013 0.932 -1.049", "C#4": "-1.526 -2.244 -0.856", "C#5": "1.502 -2.244 -0.855", "C#6": "-0.014 -1.574 1.756", "Si#7": "-0.006 0.407 1.944", "Si#8": "1.584 1.533 -0.264", "Si#9": "-1.610 1.533 -0.267", "C#10": "-0.010 0.470 4.060", "C#11": "-3.066 0.510 -0.879", "C#12": "-1.590 1.431 1.621", "C#13": "1.570 1.437 1.624"}, "largest_force_left_eV/Å": 0.006}, "electrons_in_r²SCAN": {"net_spin_μB": 1, "moments_in_the_atoms'_spheres_μB": {"C#1": 0.28, "C#3": 0.06}, "least_gap_within_one_spin_at_the_k_point_eV": 1.32, "energies_of_other_net_spins_above_it_unrelaxed_eV": {"3 μB": 2.49}}, "top_of_the_host's_phonon_bands_in_r²SCAN": "956 cm⁻¹, from the force constants of a perfect cell of 160 sites. Those lack the long-range field of the longest longitudinal optical waves, which may lie higher, or in a gap. Without that field a gap among the optical bands can also close, and a mode in it then isn't listed.", "local_modes": [{"r²SCAN_wavenumber_cm⁻¹": 1469, "degeneracy": 1, "lies": "54% above the host's phonon bands", "motion": "It mainly stretches C#3–C#1.", "shares_of_its_kinetic_energy": {"C#1": 0.61, "C#3": 0.36, "P#2": 0.02}, "moves_for_a_longest_of_1": {"C#1": "0.00 -0.85 0.53", "P#2": "0.00 0.12 0.01", "C#3": "-0.01 0.44 -0.63", "C#6": "0.00 0.06 -0.08"}, "changes_of_bonds_with_those_moves": {"C#1–C#3": 1.72, "C#1–P#2": -0.94, "C#1–Si#7": -0.36, "C#1–Si#8": 0.67, "C#1–Si#9": 0.67}, "direction_of_C#1's_move": "58° from the c axis", "isotopes_in_r²SCAN": [{"change": "¹³C in place of ¹²C at C#1", "wavenumber_cm⁻¹": 1435, "shift_cm⁻¹": -34.5}, {"change": "¹³C in place of ¹²C at C#3", "wavenumber_cm⁻¹": 1449, "shift_cm⁻¹": -20.0}], "by_method_cm⁻¹": {"r²SCAN": 1469, "HSE06": 1495, "PBEsol": 1451, "RPBE": 1444}, "methods'_range_as_%_of_their_mean": 3.5}, {"r²SCAN_wavenumber_cm⁻¹": 1000, "degeneracy": 1, "lies": "5% above the host's phonon bands, but so near them that the longest longitudinal optical waves, which the cell lacks, may reach it", "motion": "It's shared by C#1 and P#2.", "shares_of_its_kinetic_energy": {"C#1": 0.42, "C#3": 0.3, "P#2": 0.14, "C#13": 0.03, "C#12": 0.02}, "moves_for_a_longest_of_1": {"C#1": "0.02 0.87 0.49", "P#2": "0.00 -0.36 -0.04", "C#3": "-0.01 0.12 -0.84", "C#6": "-0.05 -0.11 0.17", "Si#8": "0.03 0.04 0.06", "Si#9": "-0.03 0.04 0.06", "C#12": "0.10 -0.15 -0.16", "C#13": "-0.11 -0.16 -0.17"}, "changes_of_bonds_with_those_moves": {"C#1–C#3": 0.5, "C#1–P#2": 1.25, "C#1–Si#7": -0.68, "C#1–Si#8": -0.51, "C#1–Si#9": -0.48, "P#2–C#4": -0.18, "P#2–C#5": -0.16, "P#2–C#6": 0.23}, "direction_of_C#1's_move": "60° from the c axis", "isotopes_in_r²SCAN": [{"change": "¹³C in place of ¹²C at C#1", "wavenumber_cm⁻¹": 984, "shift_cm⁻¹": -15.9}, {"change": "¹³C in place of ¹²C at C#3", "wavenumber_cm⁻¹": 988, "shift_cm⁻¹": -11.6}], "by_method_cm⁻¹": {"r²SCAN": 1000, "HSE06": 1010, "PBEsol": 971, "RPBE": 977}, "methods'_range_as_%_of_their_mean": 3.9}, {"r²SCAN_wavenumber_cm⁻¹": 721, "degeneracy": 1, "lies": "in the gap between the host's phonon bands, from 627 to 740 cm⁻¹", "motion": "It's mostly a motion of other atoms, with under a tenth of its kinetic energy on C#1 and P#2.", "shares_of_its_kinetic_energy": {"C#12": 0.21, "C#13": 0.19, "C#3": 0.15, "C#11": 0.06, "Si#7": 0.05, "Si#9": 0.05, "Si#8": 0.05}, "moves_for_a_longest_of_1": {"P#2": "-0.05 0.00 0.00", "C#3": "-0.86 0.00 0.00", "C#4": "-0.08 0.27 0.01", "C#5": "-0.08 -0.25 0.03", "Si#7": "-0.33 0.00 0.00", "Si#8": "0.22 0.12 0.21", "Si#9": "0.21 -0.11 -0.22", "C#10": "0.13 -0.01 0.00", "C#11": "-0.50 0.07 0.20", "C#12": "0.68 -0.28 0.68", "C#13": "0.66 0.25 -0.64"}, "changes_of_bonds_with_those_moves": {"C#1–Si#8": 0.24, "C#1–Si#9": -0.24}, "by_method_cm⁻¹": {"r²SCAN": 721, "HSE06": 726, "PBEsol": 708, "RPBE": 714}, "methods'_range_as_%_of_their_mean": 2.5}, {"r²SCAN_wavenumber_cm⁻¹": 656, "degeneracy": 1, "lies": "in the gap between the host's phonon bands, from 627 to 740 cm⁻¹", "motion": "It's mostly a motion of other atoms, with under a tenth of its kinetic energy on C#1 and P#2.", "shares_of_its_kinetic_energy": {"C#6": 0.27, "C#10": 0.24, "P#2": 0.06, "C#3": 0.03, "C#1": 0.03, "Si#7": 0.03}, "moves_for_a_longest_of_1": {"C#1": "0.00 -0.01 0.34", "P#2": "0.00 0.09 -0.27", "C#3": "0.00 -0.34 0.09", "C#4": "-0.03 0.06 -0.10", "C#5": "0.03 0.05 -0.10", "C#6": "-0.01 0.77 0.64", "Si#7": "0.00 -0.18 -0.11", "Si#8": "-0.03 0.00 0.08", "Si#9": "0.03 0.01 0.07", "C#10": "0.01 -0.02 -0.93", "C#12": "-0.14 0.08 -0.12", "C#13": "0.14 0.07 -0.12"}, "changes_of_bonds_with_those_moves": {"C#1–Si#7": -0.47, "P#2–C#6": 0.94}, "isotopes_in_r²SCAN": [{"change": "¹³C in place of ¹²C at C#1", "wavenumber_cm⁻¹": 656, "shift_cm⁻¹": -0.7}]}], "light_atoms_in_r²SCAN": [{"atom": "C#1", "neighbours_Å": {"C#3": 1.403, "P#2": 1.663, "Si#7": 1.986, "Si#8": 2.22, "Si#9": 2.239}, "principal_axes": [{"axis": "0.00 -0.90 0.43", "force_constant_eV/Å²": 65.7, "own_wavenumber_cm⁻¹": 1220, "quartiles_cm⁻¹": [840, 1470, 1470]}, {"axis": "0.03 0.43 0.90", "force_constant_eV/Å²": 26.3, "own_wavenumber_cm⁻¹": 772, "quartiles_cm⁻¹": [590, 750, 1000]}, {"axis": "1.00 -0.01 -0.02", "force_constant_eV/Å²": 6.3, "own_wavenumber_cm⁻¹": 378, "quartiles_cm⁻¹": [230, 270, 410]}]}, {"atom": "P#2", "neighbours_Å": {"C#1": 1.663, "C#4": 1.801, "C#5": 1.802, "C#6": 1.828}, "principal_axes": [{"axis": "-0.01 -1.00 -0.09", "force_constant_eV/Å²": 46.3, "own_wavenumber_cm⁻¹": 638, "quartiles_cm⁻¹": [340, 480, 790]}, {"axis": "0.98 -0.03 0.17", "force_constant_eV/Å²": 28.9, "own_wavenumber_cm⁻¹": 504, "quartiles_cm⁻¹": [290, 420, 590]}, {"axis": "-0.17 -0.09 0.98", "force_constant_eV/Å²": 28.3, "own_wavenumber_cm⁻¹": 498, "quartiles_cm⁻¹": [330, 410, 590]}]}], "bonds_by_method_Å": {"C#1–C#3": {"r²SCAN": 1.403, "HSE06": 1.4, "PBEsol": 1.402, "RPBE": 1.407}, "P#2–C#1": {"r²SCAN": 1.663, "HSE06": 1.665, "PBEsol": 1.675, "RPBE": 1.676}}, "host_crystal": {"primitive_cell_Å": ["3.0779 0.0000 0.0000", "-1.5390 2.6655 0.0000", "0.0000 0.0000 10.0772"], "supercell_matrices": {"96 sites": [[4, 2, 0], [-2, 2, 0], [1, 2, 1]]}}, "run_times": ["r²SCAN relaxation, force constants and local modes, in VASP, in the small cell (97 atoms): 6,827 s on 16 vCPUs (AMD EPYC).", "HSE06 relaxation and displacements, in VASP, in the small cell (97 atoms): 2,107 s on 32 vCPUs (AMD EPYC).", "PBEsol relaxation and displacements, in VASP, in the small cell (97 atoms): 647 s on 16 vCPUs (Intel Xeon).", "RPBE relaxation and displacements, in VASP, in the small cell (97 atoms): 693 s on 16 vCPUs (AMD EPYC).", "r²SCAN single point at another spin, in VASP, in the small cell (97 atoms): 145 s on 16 vCPUs (Intel Xeon)."]}